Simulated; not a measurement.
{"formula": "Ba5(O2)(PO4)3", "space_group": "P6_3/m", "property": "Bader charges", "method": {"name": "r²SCAN, with Bader's analysis of the density", "program": "our DFT code", "known_error": "In our tests on over 100 crystals, our DFT code's and VASP's mean charges of an element differed by 0.01 e in the median, and by about 0.3 e at most, in perchlorates, where our DFT code's match a calculation with all the electrons."}, "notes": ["Sites are numbered by element in the order of the structure's list, and are given only where an element's atoms differ by 0.05 e or more.", "A Bader charge is not an oxidation state: in a salt it's usually smaller, and in an alloy it also counts how the atoms share the space.", "Our own script averages the atoms' charges, and gives any maximum of the density on a bond between two like atoms of a non-metal or metalloid to those atoms.", "The remaining notes are on the crystal's structure and ground state.", "Where the moments lie on non-metals, the gap in r²SCAN can be far narrower than a hybrid functional's.", "r²SCAN can choose the wrong magnetic order, or give one to a crystal that really has none."], "caution": "The crystal's structure or ground state is in some doubt; see the notes after the results.", "values": {"mean_charges_e": {"Ba": 1.67, "P": 3.85, "O": -1.42}, "charges_of_unlike_sites_e": {"O1": -0.43, "O2": -1.59, "O3": -1.58, "O4": -1.58}, "mean_basin_volumes_Å3": {"Ba": 23.8, "P": 2.8, "O": 15.8}}, "structure": {"cell": {"a": 10.199, "c": 7.75}, "sites": [["Ba", "4f", "1/3", "2/3", -0.0002], ["Ba", "6h", 0.0176, 0.2584, 0.25], ["P", "6h", 0.4038, 0.3697, 0.25], ["O", "4e", 0, 0, 0.085], ["O", "6h", 0.139, 0.66, 0.25], ["O", "6h", 0.5388, 0.1179, 0.25], ["O", "12i", 0.0827, 0.3503, 0.588]], "relaxed_in": "r²SCAN", "starting_structure": "a guess, made by putting other elements into another crystal's structure, and relaxing or resizing it with learned potentials"}, "ground_state": {"method": "r²SCAN", "program": "our DFT code", "energy_above_hull_meV_per_atom": 0, "magnetic_order": "antiferromagnetic"}, "notes_on_the_results": {"notes": ["The remaining notes are on the crystal's structure and ground state.", "A distortion to a lower symmetry strains the crystal by up to 0.3% and shifts atoms by up to 0.06 Å, which is averaged out in the structure that is given."]}, "run_times": {"this_property": ["Our DFT code, r²SCAN single point with Bader charges (88 atoms, 40 k-points, spin-polarised): 14 min on 16 vCPUs (AMD EPYC)."]}}